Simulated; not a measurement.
{"property": "local vibrational modes of a defect", "host": "zinc-blende GaAs", "formula": "GaAs", "defect": "B on a site of Ga paired with Sn on a site of Ga", "symbol": "B_Ga–Sn_Ga", "charge": "+1", "space_group_of_the_host": "F-43m", "series": ["Local modes of B on a site of Ga paired with another defect, in zinc-blende GaAs", "Local modes of B_Ga–Sn_Ga in zinc-blende GaAs, by charge", "Local modes of B_Ga–Sn_Ga(+1) across hosts"], "method": "Every value is calculated by DFT, and not measured, in the plane-wave PAW program VASP 6.6.1, and is in the meta-GGA r²SCAN unless it's under another method's name. The cell has 64 sites, on the lattice of r²SCAN in our DFT code, with a shifted 2×2×2 k-mesh, a cutoff of 500 eV and the PAW files As_GW, B_GW, Ga_d_GW and Sn_d. Its charge has a uniform background, and its forces no correction for that. Each run began with a rough one in PBEsol, from neutral atoms, whose mismatch in charge can set off a BRMIX warning there. The form and spin that it starts from were the lowest at this charge in HSE06, in a search of many sites, shapes and spins in our DFT code, on an earlier build, in which this charge is stable for some Fermi levels. That leaves out states whose carrier spreads into the host's bands. Such a search misses a lower form in about 4% of cases. r²SCAN relaxed that start, and moved the light atom (B#1) by ±0.02 Å along three axes. The other force constants began as the perfect supercell's in r²SCAN, with guessed springs for new bonds. Those that a local mode needs were then calculated, by further moves along it, until at least 95% of it lay along calculated moves. That analysis is by our own code. To compare methods, r²SCAN, the screened hybrid HSE06 and the GGAs PBEsol and RPBE were each set to relax the defect in a cell of 64 sites with one k-point, and to move it there along the highest of those modes, up to three (only the highest of a degenerate set), allowing for a small change in their shape. All keep that one lattice. Each method's own would change its values. There is no dispersion term, spin–orbit coupling, temperature or zero-point expansion of the lattice.", "lab_check": "For modes of heavier atoms, r²SCAN passed a check against 45 measured lines in semiconductors, with none in an oxide. It found no mode for one. Its harmonic values of the rest were 2.0% off on average and 9% at worst, and its changes between defects in one host were 8% off, with the right sign in 269 of the 270 that were over 3%. HSE06 was about 2% off, and PBEsol and RPBE 3 to 4% too low. Over both H and heavier atoms, 45 isotope shifts were 4.6% off. Most of the measured lines were read in abstracts, reviews and tables, and no mode in a gap of the host's bands was among them.", "known_error": "No larger cell was tried in this host. In silicon, a cell of this size with this k-mesh mostly gave wavenumbers up to 3% lower than one of 216 sites, and another structure for H beside Pt or Ag. Harder PAW files at 950 eV changed 115 defects' modes by 0.5% on average and 7% at most. Moving every atom changed three defects' by at most 0.2%. A mode near a band's edge can count as local in one cell and not in another, and one can be missed if it's weakly localised, above all in a gap, or if it lies mostly on a displaced neighbour. Under 1,000 cm⁻¹ HSE06's values, which come from its forces, are now and then rough. ", "definitions": "A local mode here lies outside the perfect crystal's phonon bands (over 1% above their top, or in a gap and 2.5% clear of them), and has at least 30% of its kinetic energy on the light atoms and their neighbours. The defect's other atoms may have modes of their own, which are given apart, and only where they were calculated and lie over 2% above the bands. The point group is that of the atoms within about 3 Å of the defect, to 0.05 Å. Modes that it makes degenerate are given as one, at their mean, since the cell's shape and its k-points can split them, and can lower the point group too. Wavenumbers are harmonic unless they're called anharmonic, and are for each element's commonest isotope. Whether a mode shows in infrared absorption or Raman scattering isn't calculated. A light atom's force constants and own wavenumbers are with every other atom held, along its three principal axes, and aren't lines of a spectrum. Its quartiles are those of the wavenumbers among which its kinetic energy along that axis is shared once all atoms move. Inside the host's bands these are rough, since they rest mostly on the perfect crystal's force constants, and are no sharp lines. A small v is a vacancy.", "structure_in_r²SCAN": {"shape": "One B lies on a 4-fold site of Ga, with 4 As at 2.17 to 2.18 Å. One Sn lies on a 4-fold site of Ga, with 4 As at 2.59 to 2.64 Å. Those two atoms are 3.98 Å apart.", "point_group": "Cs", "atoms_Å": {"B#1": "0.000 0.000 0.000", "As#2": "1.244 -1.244 -1.270", "As#3": "1.243 1.274 1.246", "As#4": "-1.274 -1.243 1.246", "As#5": "-1.209 1.208 -1.350", "Sn#6": "-2.815 2.815 -0.014"}, "largest_force_left_eV/Å": 0.005}, "electrons_in_r²SCAN": {"net_spin_μB": 0, "least_gap_within_one_spin_at_the_k_point_eV": 1.53, "energies_of_other_net_spins_above_it_unrelaxed_with_64_sites_and_one_k_point_eV": {"2 μB": 1.51}}, "top_of_the_host's_phonon_bands_in_r²SCAN": "285 cm⁻¹, from the force constants of a perfect cell of 216 sites. Those lack the long-range field of the longest longitudinal optical waves, which may lie higher, or in a gap. Without that field a gap among the optical bands can also close, and a mode in it then isn't listed.", "local_modes": [{"r²SCAN_wavenumber_cm⁻¹": 501, "degeneracy": 1, "lies": "76% above the host's phonon bands", "shares_of_its_kinetic_energy": {"B#1": 0.94, "As#2": 0.03}, "moves_for_a_longest_of_1": {"B#1": "-0.22 0.26 0.94", "As#2": "0.03 -0.03 -0.05"}, "changes_of_bonds_with_those_moves": {"B#1–As#2": 0.89, "B#1–As#3": -0.6, "B#1–As#4": -0.56, "B#1–As#5": 0.34}, "direction_of_B#1's_move": "20° from a ⟨100⟩ direction", "isotopes_in_r²SCAN": [{"change": "¹⁰B in place of ¹¹B at B#1", "wavenumber_cm⁻¹": 523, "shift_cm⁻¹": 22.8}], "by_method_with_64_sites_and_one_k_point_cm⁻¹": {"r²SCAN": 505, "HSE06": 535, "PBEsol": 515, "RPBE": 525}, "methods'_range_as_%_of_their_mean": 5.8}, {"r²SCAN_wavenumber_cm⁻¹": 498, "degeneracy": 1, "lies": "75% above the host's phonon bands", "shares_of_its_kinetic_energy": {"B#1": 0.94, "As#4": 0.03, "As#3": 0.02}, "moves_for_a_longest_of_1": {"B#1": "0.71 0.70 -0.03", "As#3": "-0.04 -0.04 -0.02", "As#4": "-0.04 -0.04 0.02"}, "changes_of_bonds_with_those_moves": {"B#1–As#3": -0.86, "B#1–As#4": 0.89}, "direction_of_B#1's_move": "1° from a ⟨110⟩ direction", "isotopes_in_r²SCAN": [{"change": "¹⁰B in place of ¹¹B at B#1", "wavenumber_cm⁻¹": 521, "shift_cm⁻¹": 22.7}], "by_method_with_64_sites_and_one_k_point_cm⁻¹": {"r²SCAN": 506, "HSE06": 533, "PBEsol": 513, "RPBE": 530}, "methods'_range_as_%_of_their_mean": 5.2}, {"r²SCAN_wavenumber_cm⁻¹": 485, "degeneracy": 1, "lies": "70% above the host's phonon bands", "shares_of_its_kinetic_energy": {"B#1": 0.94, "As#5": 0.03}, "moves_for_a_longest_of_1": {"B#1": "0.67 -0.66 0.34", "As#2": "-0.04 0.04 0.01", "As#5": "-0.04 0.04 -0.04"}, "changes_of_bonds_with_those_moves": {"B#1–As#2": -0.6, "B#1–As#3": -0.21, "B#1–As#4": -0.2, "B#1–As#5": 1.02}, "direction_of_B#1's_move": "15° from a ⟨111⟩ direction", "isotopes_in_r²SCAN": [{"change": "¹⁰B in place of ¹¹B at B#1", "wavenumber_cm⁻¹": 507, "shift_cm⁻¹": 22.1}], "by_method_with_64_sites_and_one_k_point_cm⁻¹": {"r²SCAN": 471, "HSE06": 499, "PBEsol": 476, "RPBE": 489}, "methods'_range_as_%_of_their_mean": 5.7}], "light_atoms_in_r²SCAN": [{"atom": "B#1", "neighbours_Å": {"As#2": 2.17, "As#3": 2.172, "As#4": 2.172, "As#5": 2.178}, "principal_axes": [{"axis": "0.23 -0.28 -0.93", "force_constant_eV/Å²": 9.56, "own_wavenumber_cm⁻¹": 486, "quartiles_cm⁻¹": [500, 500, 500]}, {"axis": "0.71 0.70 -0.03", "force_constant_eV/Å²": 9.46, "own_wavenumber_cm⁻¹": 483, "quartiles_cm⁻¹": [500, 500, 500]}, {"axis": "0.66 -0.66 0.36", "force_constant_eV/Å²": 8.99, "own_wavenumber_cm⁻¹": 471, "quartiles_cm⁻¹": [490, 490, 490]}]}], "bonds_by_method_with_64_sites_and_one_k_point_Å": {"mean from B#1 to As#2, As#3, As#4 and As#5": {"r²SCAN": 2.172, "HSE06": 2.163, "PBEsol": 2.161, "RPBE": 2.156}}, "host_crystal": {"primitive_cell_Å": ["2.8340 -2.8341 0.0000", "-2.8340 0.0000 -2.8340", "2.8340 2.8341 0.0000"], "supercell_matrices": {"64 sites": [[2, 4, 2], [2, 0, 2], [2, 0, -2]]}}, "run_times": ["r²SCAN relaxation, force constants and local modes, in VASP, in the small cell, on a 2×2×2 k-mesh (64 atoms): 2,144 s on 32 vCPUs (Intel Xeon).", "r²SCAN relaxation and displacements, in VASP, in the small cell (64 atoms): 1,209 s on 16 vCPUs (AMD EPYC).", "HSE06 relaxation and displacements, in VASP, in the small cell (64 atoms): 2,540 s on 32 vCPUs (AMD EPYC).", "PBEsol relaxation and displacements, in VASP, in the small cell (64 atoms): 418 s on 16 vCPUs (AMD EPYC).", "RPBE relaxation and displacements, in VASP, in the small cell (64 atoms): 423 s on 16 vCPUs (AMD EPYC).", "r²SCAN single point at another spin, in VASP, in the small cell (64 atoms): 112 s on 32 vCPUs (AMD EPYC)."]}